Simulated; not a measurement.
{"material": "P6₃/mmc Ti₂AlN(0001) on P4/nmm BaHI(001)", "family": "metals on semiconductors and insulators", "design": {"substrate": "BaHI", "film": "Ti2AlN", "fit": 1}, "method": "One abrupt interface between two stoichiometric slabs in vacuum, at 0 K, with the film strained to the substrate. Indices are on the axes of each space group's standard setting. Each crystal was relaxed beforehand in r²SCAN+rVV10 in VASP. The learned potential PET-MAD ranked its faces and endings, and with D3 chose the arrangement, and but for magnetic metals and some other magnets set the film's thinning and inner displacements and each slab's far face, which DFT holds as they are. r²SCAN+rVV10 in our DFT code (PAW, 480 eV, dipole correction) relaxed up to 6 Å on each side of the interface, and the same atoms of each slab alone, for up to three pairs of endings. The values are those of the pair with the highest work of separation less the cost of its two cuts, which is the potential's less what the bare slabs gain in DFT. Band edges are those of the unstrained bulk crystals in HSE06, plus any spin–orbit shift from r²SCAN in VASP, lined up by the atoms' potentials in each slab's middle, and followed to the interface along any field there.", "check_against_measurements": {"summary": "The barriers were compared with published measurements on 249 pairs, whatever face was measured and with a pair's two barriers related by its measured gap, and were 0.45 eV off for electrons and 0.53 for holes (root mean square), with the largest misses on wide gaps. Their differences between two substrates under one metal beat predicting none, though for electrons only narrowly without the gaps of over 5 eV, but those between two metals on one substrate didn't: they were 0.44 eV off against 0.38, though 70% of those measured at 0.2 eV or more had the right sign. The works were compared with those of 62 pairs, mostly from liquid drops on ceramics or glass and then raised by 28% (the median by which the solid metals' calculated surface energies exceed their liquids' measured surface tensions), and were 0.76 J/m² too high on average, most of all on nitrides, SiC and diamond, and their differences were worse than predicting none (1.04 against 0.54 J/m²). The dipole is unchecked. Where two metals' barriers were calculated to differ by 0.65 eV or more, the measured difference was typically a third of that, so a ranking of metals is the calculation's, and may not hold in real contacts. The 25 electron barriers that were calculated at 0.6 eV or less, with 1.5 eV or more for holes, were 0.5 eV too low on average. About a fifth of the library was added after this comparison: most of its magnets, ordered alloys and semimetals, every crystal of over 24 atoms, and those with Pr, Nd or a noble gas. Eleven electron barriers with those metals, seven of them Cr's, were then 0.77 eV off, or 0.43 without Cr on BN, which was 2.2 eV too low. Three more were stopped unfinished.", "properties": {"electron barrier": {"bar": "missed, with an error in a change of substrate of 0.63 eV, against a bar of 0.40 and 1.31 for predicting no change", "least_change_taken_as_resolved": "0.65 eV"}, "hole barrier": {"bar": "missed, with an error in a change of substrate of 0.80 eV, against a bar of 0.40 and 1.71 for predicting no change", "least_change_taken_as_resolved": "0.8 eV"}}, "failed": {"a barrier's change between two metals on one substrate": "an error of 0.44 eV, against a bar of 0.40 and 0.38 for predicting no change", "work of separation": "an error in a change of 1.04 J/m², against a bar of 0.45 and 0.54 for predicting no change"}}, "known_limit": "Against measurements of liquid metals on crystals with a gap, this method's works of separation did worse than predicting no change. They are those of ideal, clean faces, and can be many times the measured ones, above all on diamond, SiC and nitrides.", "warnings": ["Nothing tests whether the two crystals would react, or whether this interface could be grown. Other faces, endings or oxygen contents can give very different values."], "substrate": {"formula": "BaHI", "space_group": "P4/nmm", "lattice_lengths_A": [4.715, 4.715, 7.7], "face": "(001)", "cells_in_the_ending": 1, "outer_planes_before_relaxing": "I, Ba at 1.3 Å, H₂ at 2.6 Å", "hse06_gap_eV": 3.49, "r2scan_rvv10_gap_without_spin_orbit_coupling_eV": 3.06, "spin_orbit_coupling_included": true, "bare_ionisation_energy_eV": 6.22, "bare_electron_affinity_eV": 2.73}, "film": {"formula": "Ti2AlN", "space_group": "P6_3/mmc", "lattice_lengths_A": [2.975, 2.975, 13.605], "face": "(0001)", "cells_in_the_ending": 1, "outer_planes_before_relaxing": "Ti, N at 1.2 Å, Ti at 2.3 Å", "note": "The lattice lengths are the unstrained crystal's, and the bare levels the strained film's.", "bare_work_function_eV": 4.89}, "fit": "15 cells of Ti₂AlN(0001) on 5 of BaHI(001), with [25-70] along [120], in 111.1 Å² and 210 atoms; the film is strained by +0.2% and −3.6% in the plane and +1.1% along its normal", "values": {"electron_barrier_eV": 0.87, "hole_barrier_eV": 2.62, "work_of_separation_J_per_m2": 0.94, "shortest_distance_across_A": 2.74, "interface_dipole_eV": 1.29}, "standard_errors": {}, "definitions": {"electron_barrier_eV": "The substrate's conduction edge less the Fermi level.", "hole_barrier_eV": "The Fermi level less the substrate's valence edge.", "work_of_separation_J_per_m2": "The energy to part the interface into two relaxed slabs, with the film still strained.", "shortest_distance_across_A": "The shortest distance between an atom of the substrate and one of the film.", "interface_dipole_eV": "How far joining raises the film's levels against the substrate's, from where a common vacuum level puts them."}, "search": ["the learned potential PET-MAD, with D3's dispersion, relaxed 32 placings of 2 pairs of endings, and has a work of separation of 1.09 J/m² for this one", "BaHI ends, before relaxing and in one cell of its face, in I, Ba at 1.3 Å, H₂ at 2.6 Å", "Ti₂AlN ends, before relaxing and in one cell of its face, in Ti, N at 1.2 Å, Ti at 2.3 Å"], "other_endings": ["in the same DFT with Ti₂AlN ending in Al, Ti at 2.2 Å, which ranks 0.79 J/m² behind: electron barrier 1.16 eV, hole barrier 2.33 eV, dipole +0.17 eV and work of separation 0.18 J/m² (its joined cell's furthest atom, of I, moved 0.28 Å)"], "bonding": "shortest distance across 2.74 Å (Ti–I, the film's atom first); contacts within 1.17 times their covalent radii and 0.7 Å of both atoms' shortest: Ti–I 11.7 per nm² at 2.74–2.99 Å, Ti–Ba 1.8 per nm² at 3.57–3.61 Å", "structure": {"cell_A": [[4.715, 9.429, 0.0], [-9.429, 4.715, 0.0], [0.0, 0.0, 48.0]], "symbols": "I Ba H H Ba I I Ba H H Ba I I Ba H H Ba I I Ba H H Ba I I Ba H H Ba I I Ba H H Ba I I Ba H H Ba I I Ba H H Ba I I Ba H H Ba I I Ba H H Ba I I Ba H H Ba I I Ba H H Ba I I Ba H H Ba I I Ba H H Ba I I Ba H H Ba I Al Ti N Ti Al Ti N Ti Al Ti N Ti Al Ti N Ti Al Ti N Ti Al Ti N Ti Al Ti N Ti Al Ti N Ti Al Ti N Ti Al Ti N Ti Al Ti N Ti Al Ti N Ti Al Ti N Ti Al Ti N Ti Al Ti N Ti Al Ti N Ti Al Ti N Ti Al Ti N Ti Al Ti N Ti Al Ti N Ti Al Ti N Ti Al Ti N Ti Al Ti N Ti Al Ti N Ti Al Ti N Ti Al Ti N Ti Al Ti N Ti Al Ti N Ti Al Ti N Ti Al Ti N Ti", "substrate_atoms": 90, "positions_from_the_learned_potential_A": [[-2.36, 4.71, 6.81], [-4.71, 7.07, 8.22], [-4.71, 4.71, 9.52], [-2.36, 7.07, 9.52], [-2.36, 4.72, 10.84], [-4.71, 7.07, 12.11], [-2.36, 4.71, 14.55], [-4.71, 7.07, 15.85], [-4.71, 4.71, 17.18], [-2.36, 7.07, 17.18], [-2.36, 4.71, 18.51], [-4.71, 7.07, 19.81], [-2.36, 4.71, 22.25], [-4.73, 7.07, 23.5], [-4.73, 4.74, 25.0], [-2.32, 7.08, 24.88], [-2.34, 4.72, 26.18], [-4.31, 7.22, 27.5], [-2.36, 9.43, 6.81], [-4.71, 11.79, 8.22], [-4.71, 9.43, 9.52], [-2.36, 11.78, 9.52], [-2.36, 9.43, 10.84], [-4.71, 11.79, 12.11], [-2.36, 9.43, 14.55], [-4.71, 11.79, 15.85], [-4.71, 9.43, 17.18], [-2.36, 11.79, 17.18], [-2.36, 9.43, 18.51], [-4.71, 11.79, 19.81], [-2.36, 9.43, 22.25], [-4.72, 11.79, 23.5], [-4.73, 9.33, 24.86], [-2.26, 11.86, 24.86], [-2.31, 9.51, 26.06], [-4.77, 11.79, 26.98], [-7.07, 4.71, 6.81], [-0.0, 2.36, 8.22], [-4.71, 14.14, 9.52], [-7.08, 7.07, 9.52], [-7.08, 4.72, 10.84], [-0.0, 2.36, 12.11], [-7.07, 4.71, 14.55], [-0.0, 2.36, 15.85], [0.0, 0.0, 17.18], [-7.07, 7.07, 17.18], [-7.07, 4.71, 18.51], [-0.0, 2.36, 19.81], [-7.07, 4.71, 22.25], [0.02, 2.36, 23.49], [0.01, 0.08, 24.84], [-7.07, 7.06, 25.04], [-7.08, 4.75, 26.43], [-0.36, 2.2, 27.45], [2.36, 4.71, 6.81], [-0.0, 7.07, 8.22], [0.0, 4.71, 9.52], [2.35, 7.07, 9.52], [2.35, 4.72, 10.84], [-0.0, 7.07, 12.11], [2.36, 4.71, 14.55], [-0.0, 7.07, 15.85], [-0.0, 4.71, 17.18], [2.36, 7.07, 17.18], [2.36, 4.71, 18.51], [-0.0, 7.07, 19.81], [2.36, 4.71, 22.25], [-0.0, 7.04, 23.45], [0.02, 4.68, 24.96], [2.25, 7.0, 24.83], [-7.09, 9.36, 26.38], [0.06, 7.15, 27.43], [2.36, 9.43, 6.81], [-4.71, 2.36, 8.22], [0.0, 9.43, 9.52], [-2.36, 2.35, 9.52], [2.35, 9.43, 10.84], [0.0, 11.79, 12.11], [2.36, 9.43, 14.55], [0.0, 11.79, 15.85], [-0.0, 9.43, 17.18], [-2.36, 2.36, 17.18], [2.36, 9.43, 18.51], [0.0, 11.79, 19.81], [2.36, 9.43, 22.25], [-4.72, 2.4, 23.45], [-0.01, 9.44, 24.82], [-2.4, 2.37, 24.86], [2.31, 9.38, 26.01], [0.02, 11.69, 27.47], [-2.15, 9.47, 41.19], [-3.74, 8.94, 38.95], [-3.44, 10.62, 37.77], [-2.19, 9.46, 36.58], [-3.77, 8.93, 34.36], [-2.18, 9.46, 32.13], [-3.44, 10.62, 30.96], [-3.73, 8.96, 29.79], [0.67, 8.84, 41.19], [-0.91, 8.31, 38.95], [-0.61, 9.99, 37.77], [0.64, 8.83, 36.58], [-0.94, 8.3, 34.36], [0.64, 8.82, 32.13], [-0.6, 9.99, 30.96], [-0.93, 8.33, 29.79], [3.5, 8.21, 41.19], [1.92, 7.68, 38.95], [2.22, 9.36, 37.77], [3.47, 8.2, 36.58], [1.89, 7.67, 34.36], [3.48, 8.19, 32.12], [2.24, 9.35, 30.98], [1.92, 7.69, 29.75], [-4.04, 7.27, 41.19], [-5.63, 6.74, 38.95], [-5.32, 8.41, 37.77], [-4.07, 7.26, 36.58], [-5.65, 6.73, 34.36], [-4.08, 7.27, 32.13], [-5.34, 8.43, 30.97], [-5.69, 6.73, 29.81], [-1.21, 6.64, 41.19], [-2.8, 6.11, 38.95], [-2.49, 7.79, 37.77], [-1.24, 6.63, 36.58], [-2.83, 6.1, 34.36], [-1.24, 6.64, 32.13], [-2.5, 7.79, 30.96], [-2.8, 6.07, 29.8], [1.62, 6.01, 41.19], [0.03, 5.48, 38.95], [0.34, 7.16, 37.77], [1.59, 6.0, 36.58], [0.0, 5.47, 34.36], [1.58, 6.02, 32.15], [0.34, 7.15, 30.95], [0.03, 5.48, 29.77], [-4.98, 10.1, 41.19], [-6.57, 9.57, 38.95], [3.16, 6.53, 37.77], [-5.01, 10.09, 36.58], [-6.6, 9.56, 34.36], [-5.01, 10.09, 32.13], [3.16, 6.52, 30.97], [-6.6, 9.57, 29.84], [-5.93, 5.07, 41.19], [-7.51, 4.54, 38.95], [-7.21, 6.21, 37.77], [-5.96, 5.06, 36.58], [-7.54, 4.53, 34.36], [-5.94, 5.06, 32.16], [-7.22, 6.19, 31.02], [-7.5, 4.53, 29.85], [-3.1, 4.44, 41.19], [-4.68, 3.91, 38.95], [-4.38, 5.59, 37.77], [-3.13, 4.43, 36.58], [-4.71, 3.9, 34.36], [-3.13, 4.42, 32.14], [-4.38, 5.59, 30.96], [-4.69, 3.92, 29.79], [-0.27, 3.81, 41.19], [-1.86, 3.28, 38.95], [-1.55, 4.96, 37.77], [-0.3, 3.8, 36.58], [-1.88, 3.27, 34.36], [-0.3, 3.8, 32.14], [-1.55, 4.95, 30.98], [-1.84, 3.3, 29.78], [-6.87, 7.9, 41.19], [0.97, 2.65, 38.95], [1.28, 4.33, 37.77], [-6.9, 7.89, 36.58], [0.95, 2.64, 34.36], [-6.9, 7.89, 32.16], [1.29, 4.34, 31.0], [1.01, 2.66, 29.8], [-0.27, 11.67, 41.19], [-1.86, 11.14, 38.95], [-6.26, 3.39, 37.77], [-0.3, 11.66, 36.58], [-1.88, 11.13, 34.36], [-0.3, 11.66, 32.13], [-6.27, 3.4, 31.0], [-1.86, 11.13, 29.76], [-2.15, 1.61, 41.19], [0.97, 10.51, 38.95], [-3.44, 2.76, 37.77], [-2.19, 1.6, 36.58], [0.95, 10.5, 34.36], [-2.18, 1.61, 32.13], [-3.43, 2.76, 30.95], [1.01, 10.48, 29.81], [-8.76, 5.7, 41.19], [3.8, 9.88, 38.95], [-0.61, 2.13, 37.77], [-8.79, 5.69, 36.58], [3.78, 9.87, 34.36], [-8.8, 5.69, 32.15], [-0.59, 2.13, 30.96], [3.81, 9.88, 29.76], [-3.1, 12.3, 41.19], [-4.68, 11.77, 38.95], [-4.38, 13.44, 37.77], [-3.13, 12.29, 36.58], [-4.71, 11.76, 34.36], [-3.13, 12.27, 32.14], [-4.37, 13.44, 30.98], [-4.69, 11.78, 29.71]], "relaxed_positions_A": [[-2.36, 4.71, 6.81], [-4.71, 7.07, 8.22], [-4.71, 4.71, 9.52], [-2.36, 7.07, 9.52], [-2.36, 4.72, 10.84], [-4.71, 7.07, 12.11], [-2.36, 4.71, 14.55], [-4.71, 7.07, 15.85], [-4.71, 4.71, 17.18], [-2.36, 7.07, 17.18], [-2.36, 4.71, 18.51], [-4.71, 7.07, 19.81], [-2.36, 4.71, 22.25], [-4.73, 7.05, 23.51], [-4.75, 4.74, 24.98], [-2.32, 7.06, 24.87], [-2.35, 4.71, 26.17], [-4.25, 7.2, 27.61], [-2.36, 9.43, 6.81], [-4.71, 11.79, 8.22], [-4.71, 9.43, 9.52], [-2.36, 11.78, 9.52], [-2.36, 9.43, 10.84], [-4.71, 11.79, 12.11], [-2.36, 9.43, 14.55], [-4.71, 11.79, 15.85], [-4.71, 9.43, 17.18], [-2.36, 11.79, 17.18], [-2.36, 9.43, 18.51], [-4.71, 11.79, 19.81], [-2.36, 9.43, 22.25], [-4.72, 11.78, 23.54], [-4.71, 9.29, 24.86], [-2.26, 11.85, 24.84], [-2.31, 9.49, 26.07], [-4.75, 11.76, 26.99], [-7.07, 4.71, 6.81], [-0.0, 2.36, 8.22], [-4.71, 14.14, 9.52], [-7.08, 7.07, 9.52], [-7.08, 4.72, 10.84], [0.0, 2.36, 12.11], [-7.07, 4.71, 14.55], [0.0, 2.36, 15.85], [0.0, 0.0, 17.18], [-7.07, 7.07, 17.18], [-7.07, 4.71, 18.51], [0.0, 2.36, 19.81], [-7.07, 4.71, 22.25], [0.02, 2.36, 23.52], [-0.0, 0.1, 24.84], [-7.06, 7.05, 25.0], [-7.11, 4.75, 26.41], [-0.37, 2.21, 27.53], [2.36, 4.71, 6.81], [-0.0, 7.07, 8.22], [0.0, 4.71, 9.52], [2.35, 7.07, 9.52], [2.35, 4.72, 10.84], [0.0, 7.07, 12.11], [2.36, 4.71, 14.55], [0.0, 7.07, 15.85], [0.0, 4.71, 17.18], [2.36, 7.07, 17.18], [2.36, 4.71, 18.51], [0.0, 7.07, 19.81], [2.36, 4.71, 22.25], [0.01, 7.04, 23.48], [0.03, 4.68, 24.94], [2.27, 7.01, 24.82], [-7.06, 9.35, 26.36], [0.13, 7.1, 27.49], [2.36, 9.43, 6.81], [-4.71, 2.36, 8.22], [0.0, 9.43, 9.52], [-2.36, 2.35, 9.52], [2.35, 9.43, 10.84], [0.0, 11.79, 12.11], [2.36, 9.43, 14.55], [0.0, 11.79, 15.85], [0.0, 9.43, 17.18], [-2.36, 2.36, 17.18], [2.36, 9.43, 18.51], [0.0, 11.79, 19.81], [2.36, 9.43, 22.25], [-4.72, 2.39, 23.47], [0.0, 9.44, 24.83], [-2.41, 2.37, 24.87], [2.32, 9.37, 26.08], [-0.09, 11.73, 27.56], [-2.17, 9.48, 41.29], [-3.76, 8.95, 39.04], [-3.45, 10.62, 37.86], [-2.2, 9.47, 36.68], [-3.78, 8.94, 34.46], [-2.18, 9.47, 32.18], [-3.44, 10.63, 30.99], [-3.75, 8.95, 29.86], [0.66, 8.85, 41.29], [-0.93, 8.32, 39.04], [-0.62, 9.99, 37.86], [0.63, 8.84, 36.68], [-0.96, 8.31, 34.46], [0.64, 8.84, 32.19], [-0.6, 10.0, 30.99], [-0.93, 8.33, 29.83], [3.49, 8.22, 41.29], [1.9, 7.69, 39.04], [2.21, 9.36, 37.86], [3.46, 8.21, 36.68], [1.87, 7.68, 34.46], [3.47, 8.21, 32.18], [2.23, 9.36, 31.02], [1.89, 7.7, 29.82], [-4.06, 7.28, 41.29], [-5.64, 6.75, 39.04], [-5.34, 8.42, 37.86], [-4.09, 7.27, 36.68], [-5.67, 6.74, 34.46], [-4.07, 7.27, 32.21], [-5.32, 8.42, 31.03], [-5.7, 6.72, 29.89], [-1.23, 6.65, 41.29], [-2.81, 6.12, 39.04], [-2.51, 7.79, 37.86], [-1.26, 6.64, 36.68], [-2.84, 6.11, 34.46], [-1.24, 6.65, 32.19], [-2.5, 7.79, 30.99], [-2.79, 6.08, 29.87], [1.6, 6.02, 41.29], [0.01, 5.49, 39.04], [0.32, 7.16, 37.86], [1.57, 6.01, 36.68], [-0.01, 5.48, 34.46], [1.58, 6.03, 32.21], [0.33, 7.17, 31.0], [0.03, 5.49, 29.84], [-5.0, 10.1, 41.29], [-6.59, 9.57, 39.04], [3.15, 6.54, 37.86], [-5.03, 10.09, 36.68], [-6.61, 9.57, 34.46], [-5.0, 10.11, 32.19], [3.16, 6.55, 31.0], [-6.58, 9.57, 29.94], [-5.94, 5.08, 41.29], [-7.53, 4.55, 39.04], [-7.22, 6.22, 37.86], [-5.97, 5.07, 36.68], [-7.56, 4.54, 34.46], [-5.94, 5.06, 32.22], [-7.23, 6.22, 31.08], [-7.49, 4.55, 29.95], [-3.11, 4.45, 41.29], [-4.7, 3.92, 39.04], [-4.39, 5.59, 37.86], [-3.14, 4.44, 36.68], [-4.73, 3.91, 34.46], [-3.13, 4.43, 32.19], [-4.38, 5.6, 31.01], [-4.69, 3.94, 29.84], [-0.28, 3.82, 41.29], [-1.87, 3.29, 39.04], [-1.57, 4.96, 37.86], [-0.32, 3.81, 36.68], [-1.9, 3.28, 34.46], [-0.3, 3.81, 32.21], [-1.54, 4.96, 31.03], [-1.84, 3.31, 29.84], [-6.89, 7.9, 41.29], [0.96, 2.66, 39.04], [1.26, 4.34, 37.86], [-6.92, 7.89, 36.68], [0.93, 2.65, 34.46], [-6.89, 7.9, 32.23], [1.27, 4.35, 31.06], [1.01, 2.69, 29.88], [-0.28, 11.68, 41.29], [-1.87, 11.15, 39.04], [-6.28, 3.39, 37.86], [-0.32, 11.67, 36.68], [-1.9, 11.14, 34.46], [-0.29, 11.67, 32.2], [-6.25, 3.38, 31.03], [-1.86, 11.15, 29.84], [-2.17, 1.62, 41.29], [0.96, 10.52, 39.04], [-3.45, 2.76, 37.86], [-2.2, 1.61, 36.68], [0.93, 10.51, 34.46], [-2.18, 1.62, 32.2], [-3.43, 2.76, 30.99], [1.0, 10.5, 29.87], [-8.77, 5.7, 41.29], [3.79, 9.89, 39.04], [-0.62, 2.13, 37.86], [-8.8, 5.69, 36.68], [3.76, 9.88, 34.46], [-8.8, 5.7, 32.23], [-0.6, 2.14, 31.01], [3.8, 9.91, 29.86], [-3.11, 12.3, 41.29], [-4.7, 11.77, 39.04], [-4.39, 13.45, 37.86], [-3.14, 12.29, 36.68], [-4.73, 11.77, 34.46], [-3.13, 12.29, 32.19], [-4.39, 13.45, 31.01], [-4.68, 11.79, 29.78]], "largest_force_eV_per_A": 0.055}, "run_times": ["structure search with the learned potential PET-MAD and D3 (210 atoms): 224 s on 16 vCPUs (AMD EPYC).", "r²SCAN+rVV10 potentials and edges of a bulk crystal in our DFT code (6 atoms): 5 s on 16 vCPUs (Intel Xeon).", "HSE06 band edges of a bulk crystal in our DFT code (6 atoms): 8 s on 16 vCPUs (AMD EPYC).", "r²SCAN+rVV10 relaxation of a slab in our DFT code, 5 runs (90 to 210 atoms): 37 to 802 s each on 16 vCPUs (AMD EPYC, Intel Xeon).", "r²SCAN+rVV10 single point of a slab in our DFT code, 2 runs (210 atoms): 546 to 620 s each on 60 vCPUs (AMD EPYC).", "r²SCAN+rVV10 single point of a slab in our DFT code, 3 runs (90 to 120 atoms): 65 to 237 s each on 16 vCPUs (AMD EPYC, Intel Xeon)."]}